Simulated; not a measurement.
{"formula": "FrCu3TiS4", "space_group": "P2_1/m", "property": "Bader charges", "method": {"name": "r²SCAN, with Bader's analysis of the density", "program": "our DFT code", "known_error": "In our tests on over 100 crystals, our DFT code's and VASP's mean charges of an element differed by 0.01 e in the median, and by about 0.3 e at most, in perchlorates, where our DFT code's match a calculation with all the electrons."}, "notes": ["Sites are numbered by element in the order of the structure's list, and are given only where an element's atoms differ by 0.05 e or more.", "A Bader charge is not an oxidation state: in a salt it's usually smaller, and in an alloy it also counts how the atoms share the space.", "Our own script averages the atoms' charges, and gives any maximum of the density on a bond between two like atoms of a non-metal or metalloid to those atoms.", "The values leave out spin–orbit coupling.", "The remaining notes are on the crystal's structure and ground state.", "Nearly all the compounds of Fr from which the hull is built are copies of like elements' compounds, so a missing competing phase is likelier than usual.", "r²SCAN puts Cu's and Ag's filled d levels too high, so such a compound's gap is typically 0.6 to 1.1 eV too narrow, and can close."], "structure": {"cell": {"a": 5.565, "b": 7.568, "c": 10.211, "beta": 105.4}, "sites": [["Fr", "2e", 0.2012, 0.25, 0.3758], ["Cu", "2e", 0.6493, 0.25, 0.8014], ["Cu", "4f", 0.2684, 0.5053, 0.004], ["Ti", "2e", 0.1481, 0.25, 0.7987], ["S", "2e", 0.0162, 0.25, 0.997], ["S", "2e", 0.8161, 0.25, 0.6203], ["S", "4f", 0.3921, 0.0042, 0.8033]], "relaxed_in": "r²SCAN", "starting_structure": "a guess, made by putting other elements into another crystal's structure, with its cell estimated from like compounds, by learned potentials and a fit to DFT's volumes"}, "values": {"mean_charges_e": {"Fr": 0.86, "Cu": 0.47, "Ti": 1.7, "S": -1.0}, "charges_of_unlike_sites_e": {"Cu1": 0.43, "Cu2": 0.49, "S1": -1.0, "S2": -1.05, "S3": -0.96}, "mean_basin_volumes_Å3": {"Fr": 43.3, "Cu": 13.1, "Ti": 9.8, "S": 28.7}}, "ground_state": {"method": "r²SCAN", "program": "our DFT code", "energy_above_hull_meV_per_atom": 0, "magnetic_order": "none"}, "run_times": {"this_property": ["Our DFT code, r²SCAN single point with Bader charges (18 atoms, 96 k-points): 39 s on 16 vCPUs (Intel Xeon)."]}}